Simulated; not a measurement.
{"series": "Wet etching by H₂O₂ with F⁻, as an oxidant, with 3 further water molecules: SiH₂(OH) bound to a dopant", "what_changes": "the group that leaves", "about": "These values are gathered from the members' own records, and the series may have further members that aren't given here. A pair of members is compared in the methods that have both. The methods disagree on it if two put it in opposite orders, each by more than any stated margin, and it's otherwise too close to tell if one is within that margin. Signs are counted likewise. A percentage is null where the mean size is within the margin. Agreement between methods doesn't show that they're right.", "quantities": [{"quantity": "the free-energy barrier at 25 °C, in kJ/mol, as the largest rise from the separate reactants, their complex or an intermediate", "methods_and_checks": ["Each cluster is a free molecule, whose name gives the bond that breaks after a dash, or as atoms 1 and 2 of its SMILES, and one step's rate isn't a film's etch rate. The functionals' values are def2-TZVPD single points by PySCF 2.15.1, in SMD water unless another continuum is named, on B3LYP-D4's structures, which a learned potential proposed, and with B3LYP-D4's vibrations. Any CCSD(T) is Psi4 1.11's DLPNO, with MP2's correction to the basis limit and ωB97M-V's solvation. The separate reactants are the cluster alone, and the etchant with its waters, each at 1 mol/L but for water, which is pure. Every method's barrier is along the path whose top is the lowest found by ωB97M-V, though it may start from a minimum beside that path, and every method's highest free energy is on that same path, which needn't be the lowest by the other methods. These calculations missed their check against measurements. ωB97M-V's barriers are 13 kJ/mol (17%) off on average for molecules in water, and order 49 of 53 clearly different pairs rightly, but its differences are about as far off as the measured ones are large. Against films' etch rates it's 27 kJ/mol (30%) off for Si, Ge and their compounds, and 44 (54%) too low for metals' oxides. It orders only 24 of 35 clear pairs of films rightly, and wrongly makes nitride faster than silica in dilute HF, and Ge slower than Si in H₂O₂.", "In our oxidations by peroxides, ωB97M-V is on average 14 kJ/mol (about 12% of the barrier) above CCSD(T) at 100 highest saddles whose O–O is over 1.7 Å, by up to 49, but on average level with it at 292 shorter ones. So a barrier with a long O–O is probably too high, and its choice between two mechanisms with unlike O–O lengths is unreliable.", "The products' complex is the lowest oxidised form that was found, which may lie further steps beyond the last saddle.", "The etchant's parts start together, and the cost of bringing them together from a dilute bath is left out."], "members": [{"member": "SiH₂(OH)–SiH₃", "note": "Oxidation in several steps. Its zero leaves out the coming together of F⁻ and H₂O₂ from a dilute bath, whose free energy is −6 kJ/mol by ωB97M-V at 1 mol/L, from three waters round each. Its record lists a doubt.", "ωB97M-V": 78.8, "PBE0-D3(BJ)": 67.8, "r²SCAN-D4": 63.5, "LC-ωPBE-D3(BJ)": 100.2, "CCSD(T)": 77.0, "ωB97M-V in C-PCM": 63.9}, {"member": "SiH₂(OH)–BH₃⁻", "note": "Oxidation in one step. Its zero leaves out the coming together of F⁻ and H₂O₂ from a dilute bath, whose free energy is −6 kJ/mol by ωB97M-V at 1 mol/L, from three waters round each. Its record lists a doubt.", "ωB97M-V": 150.0, "PBE0-D3(BJ)": 140.4, "r²SCAN-D4": 108.5, "LC-ωPBE-D3(BJ)": 171.5, "CCSD(T)": 152.4, "ωB97M-V in C-PCM": 148.0}, {"member": "SiH₂(OH)–PH₂", "note": "Oxidation in several steps. Its zero leaves out the coming together of F⁻ and H₂O₂ from a dilute bath, whose free energy is −6 kJ/mol by ωB97M-V at 1 mol/L, from three waters round each.", "ωB97M-V": 98.2, "PBE0-D3(BJ)": 77.9, "LC-ωPBE-D3(BJ)": 119.8, "CCSD(T)": 87.8, "ωB97M-V in C-PCM": 85.7}, {"member": "SiH₂(OH)–AsH₂", "note": "Oxidation in several steps. Its zero leaves out the coming together of F⁻ and H₂O₂ from a dilute bath, whose free energy is −6 kJ/mol by ωB97M-V at 1 mol/L, from three waters round each.", "ωB97M-V": 88.2, "PBE0-D3(BJ)": 80.2, "r²SCAN-D4": 52.2, "ωB97M-V in C-PCM": 68.1}, {"member": "SiH₂(OH)–SbH₂", "note": "Oxidation in several steps. Its zero leaves out the coming together of F⁻ and H₂O₂ from a dilute bath, whose free energy is −6 kJ/mol by ωB97M-V at 1 mol/L, from three waters round each. Its record lists a doubt.", "ωB97M-V": 85.5, "PBE0-D3(BJ)": 81.1, "LC-ωPBE-D3(BJ)": 113.1, "ωB97M-V in C-PCM": 68.7}]}, {"quantity": "the path's highest free energy above the separate reactants at 25 °C, in kJ/mol", "methods_and_checks": ["Each cluster is a free molecule, whose name gives the bond that breaks after a dash, or as atoms 1 and 2 of its SMILES, and one step's rate isn't a film's etch rate. The functionals' values are def2-TZVPD single points by PySCF 2.15.1, in SMD water unless another continuum is named, on B3LYP-D4's structures, which a learned potential proposed, and with B3LYP-D4's vibrations. Any CCSD(T) is Psi4 1.11's DLPNO, with MP2's correction to the basis limit and ωB97M-V's solvation. The separate reactants are the cluster alone, and the etchant with its waters, each at 1 mol/L but for water, which is pure. Every method's barrier is along the path whose top is the lowest found by ωB97M-V, though it may start from a minimum beside that path, and every method's highest free energy is on that same path, which needn't be the lowest by the other methods. These calculations missed their check against measurements. ωB97M-V's barriers are 13 kJ/mol (17%) off on average for molecules in water, and order 49 of 53 clearly different pairs rightly, but its differences are about as far off as the measured ones are large. Against films' etch rates it's 27 kJ/mol (30%) off for Si, Ge and their compounds, and 44 (54%) too low for metals' oxides. It orders only 24 of 35 clear pairs of films rightly, and wrongly makes nitride faster than silica in dilute HF, and Ge slower than Si in H₂O₂.", "In our oxidations by peroxides, ωB97M-V is on average 14 kJ/mol (about 12% of the barrier) above CCSD(T) at 100 highest saddles whose O–O is over 1.7 Å, by up to 49, but on average level with it at 292 shorter ones. So a barrier with a long O–O is probably too high, and its choice between two mechanisms with unlike O–O lengths is unreliable.", "The products' complex is the lowest oxidised form that was found, which may lie further steps beyond the last saddle.", "The etchant's parts start together, and the cost of bringing them together from a dilute bath is left out."], "members": [{"member": "SiH₂(OH)–SiH₃", "ωB97M-V": 78.8, "PBE0-D3(BJ)": 67.8, "r²SCAN-D4": 63.5, "LC-ωPBE-D3(BJ)": 100.2, "CCSD(T)": 77.0, "ωB97M-V in C-PCM": 63.9}, {"member": "SiH₂(OH)–BH₃⁻", "ωB97M-V": 150.0, "PBE0-D3(BJ)": 140.4, "r²SCAN-D4": 108.5, "LC-ωPBE-D3(BJ)": 171.5, "CCSD(T)": 152.4, "ωB97M-V in C-PCM": 148.0}, {"member": "SiH₂(OH)–PH₂", "ωB97M-V": 98.2, "PBE0-D3(BJ)": 77.9, "LC-ωPBE-D3(BJ)": 119.8, "CCSD(T)": 87.8, "ωB97M-V in C-PCM": 85.7}, {"member": "SiH₂(OH)–AsH₂", "ωB97M-V": 88.2, "PBE0-D3(BJ)": 80.2, "r²SCAN-D4": 52.2, "ωB97M-V in C-PCM": 68.1}, {"member": "SiH₂(OH)–SbH₂", "ωB97M-V": 85.5, "PBE0-D3(BJ)": 81.1, "LC-ωPBE-D3(BJ)": 113.1, "ωB97M-V in C-PCM": 68.7}]}]}